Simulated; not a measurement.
{"material": "Fm-3m CaS(100) on C2/m Sb₂AsS₂(20-1)", "family": "junctions of semiconductors and insulators", "design": {"substrate": "Sb2AsS2", "film": "CaS", "fit": 1}, "method": "One abrupt interface between two stoichiometric slabs in vacuum, at 0 K, with the film strained to the substrate. Indices are on the axes of each space group's standard setting. Each crystal was relaxed beforehand in r²SCAN+rVV10 in VASP. The learned potential PET-MAD ranked its faces and endings, and with D3 chose the arrangement, and but for magnetic metals and some other magnets set the film's thinning and inner displacements and each slab's far face, which DFT holds as they are. r²SCAN+rVV10 in our DFT code (PAW, 480 eV, dipole correction) relaxed up to 6 Å on each side of the interface, and the same atoms of each slab alone, for up to three pairs of endings. The values are those of the pair with the highest work of separation less the cost of its two cuts, which is the potential's less what the bare slabs gain in DFT. Band edges are those of the unstrained bulk crystals in HSE06, plus any spin–orbit shift from r²SCAN in VASP, lined up by the atoms' potentials in each slab's middle, and followed to the interface along any field there.", "check_against_measurements": {"summary": "The valence offsets were compared with published measurements on 103 pairs, whatever face was measured, and the conduction offsets on 40, many of them derived from measured gaps. They were 0.91 and 0.93 eV off (root mean square). Half of the valence offsets were within 0.38 eV, but 19 missed by over 1 eV, and the worst by 3.9 eV. Sorted afterwards, those with a face that is said to be made neutral by a partly filled plane, or with a warning of a field, did no better than predicting no change, and those with a gap of over 6 eV were about 1.2 eV off. The work and the dipole are unchecked. About a fifth of the library was added after this comparison: most of its magnets, ordered alloys and semimetals, every crystal of over 24 atoms, and those with Pr, Nd or a noble gas.", "properties": {"valence offset": {"bar": "missed, with a mean error in a change of 0.92 eV, against a bar of 0.35 and 1.76 for predicting no change", "least_change_taken_as_resolved": "0.95 eV"}, "conduction offset": {"bar": "missed, with a mean error in a change of 0.70 eV, against a bar of 0.35 and 1.42 for predicting no change", "least_change_taken_as_resolved": "0.95 eV"}}}, "known_limit": "Our DFT code often warns that a k-mesh, which is shifted off Γ, lacks the crystal's symmetry. For 107 bulk crystals with that warning, the HSE06 gaps were within 0.1 eV of VASP's. Its effect on the slabs is untested.", "warnings": ["Nothing tests how far the two crystals would react in time, or whether this interface could be grown. Other faces, endings or oxygen contents can give very different values."], "substrate": {"formula": "Sb2AsS2", "space_group": "C2/m", "lattice_lengths_A": [10.871, 3.943, 12.561], "face": "(20-1)", "cells_in_the_ending": 1, "outer_planes_before_relaxing": "Sb₂AsS, S at 0.5 Å, SbAsS₂ at 2.6 Å, Sb at 2.9 Å", "on_the_relaxed_bare_face": "each element's outermost atom lies at a depth of 0.0 Å for Sb, 0.2 Å for S and 0.2 Å for As", "hse06_gap_eV": 0.61, "r2scan_rvv10_gap_without_spin_orbit_coupling_eV": 0.35, "spin_orbit_coupling_included": true, "bare_ionisation_energy_eV": 4.52, "bare_electron_affinity_eV": 3.92}, "film": {"formula": "CaS", "space_group": "Fm-3m", "lattice_lengths_A": [5.684, 5.684, 5.684], "face": "(100)", "cells_in_the_ending": 1, "outer_planes_before_relaxing": "CaS, CaS at 2.8 Å", "on_the_relaxed_bare_face": "each element's outermost atom lies at a depth of 0.0 Å for S and 0.1 Å for Ca", "note": "The lattice lengths are the unstrained crystal's, and the bare levels the strained film's.", "hse06_gap_eV": 3.4, "r2scan_rvv10_gap_without_spin_orbit_coupling_eV": 2.75, "spin_orbit_coupling_included": false, "bare_ionisation_energy_eV": 5.45, "bare_electron_affinity_eV": 2.06}, "fit": "8 cells of CaS(100) on 3 of Sb₂AsS₂(20-1), with [010] along [010], in 135.3 Å² and 262 atoms; the film is strained by +4.1% and +0.6% in the plane and −0.6% along its normal", "values": {"valence_offset_eV": -1.4, "conduction_offset_eV": 1.39, "work_of_separation_J_per_m2": 0.4, "shortest_distance_across_A": 3.11, "interface_dipole_eV": -0.47, "alignment": "straddling (type I), with the lower conduction edge in Sb₂AsS₂ and the higher valence edge in Sb₂AsS₂"}, "standard_errors": {}, "definitions": {"valence_offset_eV": "The film's valence edge less the substrate's.", "conduction_offset_eV": "The film's conduction edge less the substrate's.", "work_of_separation_J_per_m2": "The energy to part the interface into two relaxed slabs, with the film still strained.", "shortest_distance_across_A": "The shortest distance between an atom of the substrate and one of the film.", "interface_dipole_eV": "How far joining raises the film's levels against the substrate's, from where a common vacuum level puts them."}, "search": ["the learned potential PET-MAD, with D3's dispersion, relaxed 32 placings, and has a work of separation of 0.43 J/m² for this one", "Sb₂AsS₂ ends, before relaxing and in one cell of its face, in Sb₂AsS, S at 0.5 Å, SbAsS₂ at 2.6 Å, Sb at 2.9 Å", "CaS ends, before relaxing and in one cell of its face, in CaS, CaS at 2.8 Å"], "other_endings": [], "bonding": "shortest distance across 3.11 Å (S–Sb, the film's atom first); contacts within 1.17 times their covalent radii and 0.7 Å of both atoms' shortest: Ca–Sb 3.7 per nm² at 3.44–3.53 Å, Ca–As 0.7 per nm² at 3.44 Å", "structure": {"cell_A": [[-11.83, 0.0, 0.0], [-5.915, -11.437, 0.0], [0.0, 0.0, 57.6]], "symbols": "Sb S As Sb S S Sb As S Sb Sb S As Sb S S Sb As S Sb Sb S As Sb S S Sb As S Sb Sb S As Sb S S Sb As S Sb Sb S As Sb S S Sb As S Sb Sb S As Sb S S Sb As S Sb Sb S As Sb S S Sb As S Sb Sb S As Sb S S Sb As S Sb Sb S As Sb S S Sb As S Sb Sb S As Sb S S Sb As S Sb Sb S As Sb S S Sb As S Sb Sb S As Sb S S Sb As S Sb Sb S As Sb S S Sb As S Sb Sb S As Sb S S Sb As S Sb Sb S As Sb S S Sb As S Sb Ca S Ca S Ca S Ca S Ca S Ca S Ca S Ca S Ca S Ca S Ca S Ca S Ca S Ca S Ca S Ca S Ca S Ca S Ca S Ca S Ca S Ca S Ca S Ca S Ca S Ca S Ca S Ca S Ca S Ca S Ca S Ca S Ca S Ca S Ca S Ca S Ca S Ca S Ca S Ca S Ca S Ca S Ca S Ca S Ca S Ca S Ca S Ca S Ca S Ca S Ca S Ca S Ca S Ca S Ca S Ca S", "substrate_atoms": 150, "positions_from_the_learned_potential_A": [[-11.84, -8.2, 6.57], [-13.8, -11.09, 6.75], [-13.81, -6.39, 6.77], [-1.97, -1.64, 6.77], [-11.83, -3.49, 7.01], [-11.83, -8.93, 8.93], [-13.8, -10.78, 9.16], [-13.81, -6.03, 9.17], [-1.97, -1.34, 9.19], [-11.84, -4.21, 9.39], [-13.8, -8.1, 11.95], [-11.83, -11.0, 12.19], [-11.83, -6.28, 12.2], [-11.83, -1.57, 12.2], [-1.97, -3.41, 12.46], [-13.8, -8.81, 14.35], [-11.83, -10.66, 14.61], [-11.83, -5.95, 14.61], [-11.83, -1.23, 14.62], [-13.8, -4.12, 14.86], [-11.83, -7.99, 17.38], [-13.8, -10.88, 17.62], [-13.8, -6.17, 17.63], [-1.97, -1.45, 17.64], [-11.83, -3.3, 17.9], [-11.83, -8.7, 19.78], [-13.8, -10.55, 20.04], [-13.8, -5.83, 20.05], [-1.97, -1.12, 20.06], [-11.83, -4.01, 20.3], [-13.8, -7.88, 22.81], [-11.83, -10.77, 23.05], [-11.83, -6.05, 23.07], [-11.83, -1.34, 23.07], [-1.97, -3.19, 23.33], [-13.8, -8.59, 25.21], [-11.83, -10.43, 25.47], [-11.83, -5.72, 25.48], [-11.83, -1.0, 25.49], [-13.8, -3.9, 25.73], [-11.85, -7.76, 28.23], [-13.83, -10.61, 28.5], [-13.78, -5.9, 28.55], [-2.0, -1.19, 28.47], [-11.81, -3.05, 28.69], [-11.84, -8.48, 30.63], [-13.8, -10.28, 30.9], [-13.78, -5.54, 30.96], [-1.96, -0.88, 30.9], [-11.73, -3.75, 31.03], [-7.89, -8.2, 6.57], [-9.86, -11.09, 6.75], [-9.86, -6.39, 6.77], [-9.86, -1.64, 6.77], [-7.89, -3.49, 7.01], [-7.89, -8.93, 8.93], [-9.86, -10.78, 9.16], [-9.86, -6.03, 9.17], [-9.86, -1.34, 9.19], [-7.89, -4.21, 9.39], [-9.86, -8.1, 11.95], [-7.89, -11.0, 12.19], [-7.89, -6.28, 12.2], [-7.89, -1.57, 12.2], [-9.86, -3.41, 12.46], [-9.86, -8.81, 14.35], [-7.89, -10.66, 14.61], [-7.89, -5.95, 14.61], [-7.89, -1.23, 14.62], [-9.86, -4.12, 14.86], [-7.89, -7.99, 17.38], [-9.86, -10.88, 17.62], [-9.86, -6.17, 17.63], [-9.86, -1.45, 17.64], [-7.89, -3.3, 17.9], [-7.89, -8.7, 19.78], [-9.86, -10.55, 20.04], [-9.86, -5.83, 20.05], [-9.86, -1.12, 20.06], [-7.89, -4.01, 20.3], [-9.86, -7.88, 22.81], [-7.89, -10.77, 23.05], [-7.89, -6.05, 23.07], [-7.89, -1.34, 23.07], [-9.86, -3.19, 23.33], [-9.86, -8.59, 25.21], [-7.89, -10.43, 25.47], [-7.89, -5.72, 25.48], [-7.89, -1.0, 25.49], [-9.86, -3.9, 25.73], [-7.86, -7.76, 28.23], [-9.85, -10.65, 28.38], [-9.85, -5.99, 28.44], [-9.84, -1.18, 28.51], [-7.89, -3.05, 28.69], [-7.86, -8.47, 30.63], [-9.85, -10.37, 30.85], [-9.85, -5.66, 30.84], [-9.84, -0.83, 30.95], [-7.98, -3.76, 31.03], [-15.78, -8.2, 6.57], [-5.92, -11.09, 6.75], [-5.92, -6.39, 6.77], [-5.91, -1.64, 6.77], [-3.94, -3.49, 7.01], [-15.77, -8.93, 8.93], [-5.92, -10.78, 9.16], [-5.92, -6.03, 9.17], [-5.91, -1.34, 9.19], [-3.95, -4.21, 9.39], [-5.92, -8.1, 11.95], [-15.77, -11.0, 12.19], [-3.94, -6.28, 12.2], [-3.94, -1.57, 12.2], [-5.92, -3.41, 12.46], [-5.92, -8.81, 14.35], [-15.77, -10.66, 14.61], [-3.94, -5.95, 14.61], [-3.94, -1.23, 14.62], [-5.92, -4.12, 14.86], [-15.77, -7.99, 17.38], [-5.92, -10.88, 17.62], [-5.92, -6.17, 17.63], [-5.92, -1.45, 17.64], [-3.94, -3.3, 17.9], [-15.77, -8.7, 19.78], [-5.92, -10.55, 20.04], [-5.92, -5.83, 20.05], [-5.92, -1.12, 20.06], [-3.94, -4.01, 20.3], [-5.92, -7.88, 22.81], [-15.77, -10.77, 23.05], [-3.94, -6.05, 23.07], [-3.94, -1.34, 23.07], [-5.92, -3.19, 23.33], [-5.92, -8.59, 25.21], [-15.77, -10.43, 25.47], [-3.94, -5.72, 25.48], [-3.94, -1.0, 25.49], [-5.92, -3.9, 25.73], [-15.77, -7.69, 28.33], [-5.87, -10.61, 28.51], [-5.92, -5.9, 28.55], [-5.86, -1.19, 28.47], [-3.93, -3.01, 28.71], [-15.77, -8.45, 30.78], [-5.9, -10.28, 30.9], [-5.92, -5.55, 30.96], [-5.9, -0.88, 30.9], [-3.94, -3.74, 31.15], [-6.87, -4.84, 50.94], [-6.87, -7.7, 51.03], [-6.86, -7.7, 48.21], [-6.87, -4.84, 48.18], [-6.87, -4.84, 45.37], [-6.87, -7.7, 45.37], [-6.87, -7.7, 42.55], [-6.87, -4.84, 42.55], [-6.87, -4.84, 39.72], [-6.87, -7.7, 39.72], [-6.87, -7.71, 36.88], [-6.87, -4.85, 36.92], [-6.86, -4.88, 34.17], [-6.87, -7.73, 34.12], [-9.82, -7.7, 50.94], [-9.82, -10.56, 51.03], [-9.82, -10.56, 48.21], [-9.83, -7.7, 48.18], [-9.83, -7.7, 45.37], [-9.83, -10.56, 45.37], [-9.83, -10.56, 42.55], [-9.83, -7.7, 42.55], [-9.83, -7.7, 39.72], [-9.83, -10.56, 39.72], [-9.83, -10.55, 36.9], [-9.83, -7.69, 36.87], [-9.83, -7.65, 34.01], [-9.83, -10.54, 34.06], [-12.78, -10.56, 50.94], [-6.87, -1.98, 51.03], [-6.86, -1.98, 48.21], [-12.79, -10.56, 48.18], [-12.78, -10.56, 45.37], [-6.87, -1.98, 45.37], [-6.87, -1.98, 42.55], [-12.78, -10.56, 42.55], [-12.78, -10.56, 39.72], [-6.87, -1.98, 39.72], [-6.87, -1.99, 36.9], [-12.78, -10.56, 36.93], [-12.77, -10.58, 34.19], [-6.85, -1.99, 34.15], [-9.82, -1.98, 50.94], [-9.82, -4.84, 51.03], [-9.82, -4.84, 48.21], [-9.83, -1.98, 48.18], [-9.83, -1.98, 45.37], [-9.83, -4.84, 45.37], [-9.83, -4.84, 42.55], [-9.83, -1.98, 42.55], [-9.83, -1.98, 39.72], [-9.83, -4.84, 39.72], [-9.83, -4.83, 36.89], [-9.83, -1.97, 36.89], [-9.83, -1.96, 34.04], [-9.83, -4.8, 34.08], [-12.78, -4.84, 50.94], [-12.78, -7.7, 51.03], [-12.78, -7.7, 48.21], [-12.79, -4.84, 48.18], [-12.78, -4.84, 45.37], [-12.78, -7.7, 45.37], [-12.78, -7.7, 42.55], [-12.78, -4.84, 42.55], [-12.78, -4.84, 39.72], [-12.78, -7.7, 39.72], [-12.79, -7.71, 36.88], [-12.79, -4.85, 36.92], [-12.8, -4.88, 34.17], [-12.78, -7.73, 34.11], [-15.74, -7.7, 50.94], [-15.74, -10.56, 51.03], [-15.74, -10.56, 48.21], [-15.74, -7.7, 48.18], [-15.74, -7.7, 45.37], [-15.74, -10.56, 45.37], [-15.74, -10.56, 42.55], [-15.74, -7.7, 42.55], [-15.74, -7.7, 39.72], [-15.74, -10.56, 39.72], [-15.74, -10.55, 36.88], [-15.74, -7.7, 36.88], [-15.74, -7.73, 34.0], [-15.74, -10.56, 34.07], [-6.87, -10.56, 50.94], [-12.78, -1.98, 51.03], [-12.78, -1.98, 48.21], [-6.87, -10.56, 48.18], [-6.87, -10.56, 45.37], [-12.78, -1.98, 45.37], [-12.78, -1.98, 42.55], [-6.87, -10.56, 42.55], [-6.87, -10.56, 39.72], [-12.78, -1.98, 39.72], [-12.78, -1.99, 36.9], [-6.88, -10.56, 36.93], [-6.88, -10.58, 34.19], [-12.8, -1.99, 34.16], [-3.91, -1.98, 50.94], [-3.91, -4.84, 51.03], [-3.91, -4.84, 48.21], [-3.91, -1.98, 48.18], [-3.91, -1.98, 45.37], [-3.91, -4.84, 45.37], [-3.91, -4.84, 42.55], [-3.91, -1.98, 42.55], [-3.91, -1.98, 39.72], [-3.91, -4.84, 39.72], [-3.91, -4.85, 36.89], [-3.91, -1.98, 36.9], [-3.91, -1.96, 34.09], [-3.92, -4.85, 34.07]], "relaxed_positions_A": [[-11.84, -8.2, 6.57], [-13.8, -11.09, 6.75], [-13.81, -6.39, 6.77], [-1.97, -1.64, 6.77], [-11.83, -3.49, 7.01], [-11.83, -8.93, 8.93], [-13.8, -10.78, 9.16], [-13.81, -6.03, 9.17], [-1.97, -1.34, 9.19], [-11.84, -4.21, 9.39], [-13.8, -8.1, 11.95], [-11.83, -11.0, 12.19], [-11.83, -6.28, 12.2], [-11.83, -1.57, 12.2], [-1.97, -3.41, 12.46], [-13.8, -8.81, 14.35], [-11.83, -10.66, 14.61], [-11.83, -5.95, 14.61], [-11.83, -1.23, 14.62], [-13.8, -4.12, 14.86], [-11.83, -7.99, 17.38], [-13.8, -10.88, 17.62], [-13.8, -6.17, 17.63], [-1.97, -1.45, 17.64], [-11.83, -3.3, 17.9], [-11.83, -8.7, 19.78], [-13.8, -10.55, 20.04], [-13.8, -5.83, 20.05], [-1.97, -1.12, 20.06], [-11.83, -4.01, 20.3], [-13.8, -7.88, 22.81], [-11.83, -10.77, 23.05], [-11.83, -6.05, 23.07], [-11.83, -1.34, 23.07], [-1.97, -3.19, 23.33], [-13.8, -8.59, 25.21], [-11.83, -10.43, 25.47], [-11.83, -5.72, 25.48], [-11.83, -1.0, 25.49], [-13.8, -3.9, 25.73], [-11.84, -7.76, 28.24], [-13.83, -10.6, 28.53], [-13.78, -5.89, 28.54], [-2.01, -1.18, 28.49], [-11.81, -3.05, 28.69], [-11.85, -8.44, 30.64], [-13.8, -10.26, 30.93], [-13.78, -5.56, 30.96], [-1.97, -0.89, 30.92], [-11.75, -3.75, 31.04], [-7.89, -8.2, 6.57], [-9.86, -11.09, 6.75], [-9.86, -6.39, 6.77], [-9.86, -1.64, 6.77], [-7.89, -3.49, 7.01], [-7.89, -8.93, 8.93], [-9.86, -10.78, 9.16], [-9.86, -6.03, 9.17], [-9.86, -1.34, 9.19], [-7.89, -4.21, 9.39], [-9.86, -8.1, 11.95], [-7.89, -11.0, 12.19], [-7.89, -6.28, 12.2], [-7.89, -1.57, 12.2], [-9.86, -3.41, 12.46], [-9.86, -8.81, 14.35], [-7.89, -10.66, 14.61], [-7.89, -5.95, 14.61], [-7.89, -1.23, 14.62], [-9.86, -4.12, 14.86], [-7.89, -7.99, 17.38], [-9.86, -10.88, 17.62], [-9.86, -6.17, 17.63], [-9.86, -1.45, 17.64], [-7.89, -3.3, 17.9], [-7.89, -8.7, 19.78], [-9.86, -10.55, 20.04], [-9.86, -5.83, 20.05], [-9.86, -1.12, 20.06], [-7.89, -4.01, 20.3], [-9.86, -7.88, 22.81], [-7.89, -10.77, 23.05], [-7.89, -6.05, 23.07], [-7.89, -1.34, 23.07], [-9.86, -3.19, 23.33], [-9.86, -8.59, 25.21], [-7.89, -10.43, 25.47], [-7.89, -5.72, 25.48], [-7.89, -1.0, 25.49], [-9.86, -3.9, 25.73], [-7.86, -7.75, 28.25], [-9.85, -10.66, 28.39], [-9.85, -5.97, 28.44], [-9.85, -1.16, 28.52], [-7.89, -3.05, 28.69], [-7.86, -8.44, 30.64], [-9.85, -10.39, 30.87], [-9.86, -5.66, 30.85], [-9.85, -0.82, 30.96], [-7.96, -3.76, 31.04], [-15.78, -8.2, 6.57], [-5.92, -11.09, 6.75], [-5.92, -6.39, 6.77], [-5.91, -1.64, 6.77], [-3.94, -3.49, 7.01], [-15.77, -8.93, 8.93], [-5.92, -10.78, 9.16], [-5.92, -6.03, 9.17], [-5.91, -1.34, 9.19], [-3.95, -4.21, 9.39], [-5.92, -8.1, 11.95], [-15.77, -11.0, 12.19], [-3.94, -6.28, 12.2], [-3.94, -1.57, 12.2], [-5.92, -3.41, 12.46], [-5.92, -8.81, 14.35], [-15.77, -10.66, 14.61], [-3.94, -5.95, 14.61], [-3.94, -1.23, 14.62], [-5.92, -4.12, 14.86], [-15.77, -7.99, 17.38], [-5.92, -10.88, 17.62], [-5.92, -6.17, 17.63], [-5.92, -1.45, 17.64], [-3.94, -3.3, 17.9], [-15.77, -8.7, 19.78], [-5.92, -10.55, 20.04], [-5.92, -5.83, 20.05], [-5.92, -1.12, 20.06], [-3.94, -4.01, 20.3], [-5.92, -7.88, 22.81], [-15.77, -10.77, 23.05], [-3.94, -6.05, 23.07], [-3.94, -1.34, 23.07], [-5.92, -3.19, 23.33], [-5.92, -8.59, 25.21], [-15.77, -10.43, 25.47], [-3.94, -5.72, 25.48], [-3.94, -1.0, 25.49], [-5.92, -3.9, 25.73], [-15.77, -7.68, 28.33], [-5.87, -10.61, 28.53], [-5.92, -5.89, 28.55], [-5.86, -1.18, 28.49], [-3.94, -3.02, 28.72], [-15.77, -8.43, 30.78], [-5.9, -10.26, 30.93], [-5.92, -5.56, 30.96], [-5.9, -0.89, 30.92], [-3.94, -3.75, 31.17], [-6.87, -4.84, 50.95], [-6.87, -7.7, 51.03], [-6.86, -7.7, 48.22], [-6.87, -4.84, 48.18], [-6.87, -4.84, 45.38], [-6.87, -7.7, 45.38], [-6.87, -7.7, 42.55], [-6.87, -4.84, 42.55], [-6.87, -4.84, 39.73], [-6.87, -7.7, 39.73], [-6.87, -7.71, 36.9], [-6.86, -4.85, 36.93], [-6.86, -4.87, 34.2], [-6.87, -7.73, 34.11], [-9.82, -7.7, 50.95], [-9.82, -10.56, 51.03], [-9.82, -10.56, 48.22], [-9.83, -7.7, 48.18], [-9.83, -7.7, 45.38], [-9.83, -10.56, 45.38], [-9.83, -10.56, 42.55], [-9.83, -7.7, 42.55], [-9.83, -7.7, 39.73], [-9.83, -10.56, 39.73], [-9.83, -10.55, 36.92], [-9.83, -7.7, 36.88], [-9.83, -7.66, 34.06], [-9.83, -10.54, 34.03], [-12.78, -10.56, 50.95], [-6.87, -1.98, 51.03], [-6.86, -1.98, 48.22], [-12.79, -10.56, 48.18], [-12.79, -10.56, 45.38], [-6.87, -1.98, 45.38], [-6.87, -1.98, 42.55], [-12.79, -10.56, 42.55], [-12.79, -10.56, 39.73], [-6.87, -1.98, 39.73], [-6.87, -1.99, 36.92], [-12.78, -10.56, 36.94], [-12.79, -10.58, 34.21], [-6.85, -1.99, 34.15], [-9.82, -1.98, 50.95], [-9.82, -4.84, 51.03], [-9.82, -4.84, 48.22], [-9.83, -1.98, 48.18], [-9.83, -1.98, 45.38], [-9.83, -4.84, 45.38], [-9.83, -4.84, 42.55], [-9.83, -1.98, 42.55], [-9.83, -1.98, 39.73], [-9.83, -4.84, 39.73], [-9.83, -4.83, 36.91], [-9.83, -1.98, 36.9], [-9.83, -1.96, 34.06], [-9.83, -4.81, 34.09], [-12.78, -4.84, 50.95], [-12.78, -7.7, 51.03], [-12.78, -7.7, 48.22], [-12.79, -4.84, 48.18], [-12.79, -4.84, 45.38], [-12.79, -7.7, 45.38], [-12.79, -7.7, 42.55], [-12.79, -4.84, 42.55], [-12.79, -4.84, 39.73], [-12.79, -7.7, 39.73], [-12.79, -7.71, 36.9], [-12.79, -4.85, 36.93], [-12.8, -4.87, 34.2], [-12.79, -7.73, 34.11], [-15.74, -7.7, 50.95], [-15.74, -10.56, 51.03], [-15.74, -10.56, 48.22], [-15.74, -7.7, 48.18], [-15.74, -7.7, 45.38], [-15.74, -10.56, 45.38], [-15.74, -10.56, 42.55], [-15.74, -7.7, 42.55], [-15.74, -7.7, 39.73], [-15.74, -10.56, 39.73], [-15.74, -10.56, 36.91], [-15.74, -7.7, 36.88], [-15.74, -7.72, 34.04], [-15.74, -10.55, 34.07], [-6.87, -10.56, 50.95], [-12.78, -1.98, 51.03], [-12.78, -1.98, 48.22], [-6.87, -10.56, 48.18], [-6.87, -10.56, 45.38], [-12.79, -1.98, 45.38], [-12.79, -1.98, 42.55], [-6.87, -10.56, 42.55], [-6.87, -10.56, 39.73], [-12.79, -1.98, 39.73], [-12.78, -1.99, 36.92], [-6.88, -10.56, 36.94], [-6.87, -10.58, 34.21], [-12.81, -1.99, 34.15], [-3.91, -1.98, 50.95], [-3.91, -4.84, 51.03], [-3.91, -4.84, 48.22], [-3.91, -1.98, 48.18], [-3.91, -1.98, 45.38], [-3.91, -4.84, 45.38], [-3.91, -4.84, 42.55], [-3.91, -1.98, 42.55], [-3.91, -1.98, 39.73], [-3.91, -4.84, 39.73], [-3.91, -4.84, 36.92], [-3.91, -1.98, 36.91], [-3.91, -1.97, 34.11], [-3.91, -4.85, 34.07]], "largest_force_eV_per_A": 0.052}, "run_times": ["structure search with the learned potential PET-MAD and D3 (262 atoms): 286 s on 16 vCPUs (Intel Xeon).", "r²SCAN+rVV10 potentials and edges of a bulk crystal in our DFT code, 2 runs (2 to 10 atoms): 4 to 7 s each on 16 vCPUs (AMD EPYC).", "HSE06 band edges of a bulk crystal in our DFT code, 2 runs (2 to 10 atoms): 10 to 13 s each on 16 vCPUs (AMD EPYC, Intel Xeon).", "r²SCAN+rVV10 relaxation of a slab in our DFT code, 3 runs (112 to 262 atoms): 82 to 911 s each on 16 vCPUs (AMD EPYC).", "r²SCAN+rVV10 single point of a slab in our DFT code, 3 runs (112 to 262 atoms): 47 to 408 s each on 16 vCPUs (AMD EPYC)."]}